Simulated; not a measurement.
{"formula": "Y2In3Sn", "space_group": "Pmm2", "property": "plasma frequency and Fermi velocity", "method": {"name": "r²SCAN", "program": "The DFT code and BoltzTraP2 26.3.1", "known_error": "In our tests on 28 metals, its plasma frequencies missed the measured ones by 13% in the median and were mostly too high, most of all in the magnets Fe and FeSn, at 1.7 and 2.6 times the measured."}, "notes": ["BoltzTraP2 interpolated the bands from 590 irreducible k-points. The sums over the Fermi surface are at 300 K, without spin–orbit coupling. The plasma frequency is Drude's, unscreened. All electrons are taken to have one mean free path λ, which isn't calculated. Correlations that make electrons heavier are left out."], "caution": "The crystal's structure or ground state is in some doubt; see the notes after the results.", "structure": {"cell": {"a": 3.511, "b": 5.054, "c": 8.615}, "sites": [["Y", "1a", 0, 0, 0], ["Y", "1b", 0, 0.5, 0.5043], ["In", "1c", 0.5, 0, 0.3332], ["In", "1c", 0.5, 0, 0.665], ["In", "1d", 0.5, 0.5, 0.1738], ["Sn", "1d", 0.5, 0.5, 0.8374]], "relaxed_in": "r²SCAN", "starting_structure": "a guess, made by putting other elements into a known structure and scaling its cell"}, "values": {"plasma_frequency_eV": 3.95, "rms_fermi_velocity_1e5_m_per_s": 6.54, "resistivity_times_mean_free_path_1e-16_ohm_m2": 22.3, "lowest_plasma_frequency_eV": 3.18, "highest_plasma_frequency_eV": 5.06, "resistivity_times_mean_free_path_along_best_axis_1e-16_ohm_m2": 13.9, "resistivity_times_mean_free_path_along_worst_axis_1e-16_ohm_m2": 34.6}, "ground_state": {"method": "r²SCAN", "program": "dft", "energy_above_hull_meV_per_atom": 142, "magnetic_order": "none"}, "notes_on_the_results": {"notes": ["The plasma frequency is 5.06 eV along a, 3.34 along b and 3.18 along c, with a root mean square of 3.95. On their own k-mesh, these sums have 0.36 states per eV and atom at the Fermi level.", "The resistivity times λ is 13.9 × 10⁻¹⁶ Ω m² along a, 29.5 along b and 34.6 along c, with a harmonic mean of 22.3.", "The remaining notes are on the crystal's structure and ground state.", "The crystal's relaxation moved far from the starting structure."]}, "run_times": {"this_property": ["r²SCAN single point with band energies (6 atoms, 288 k-points, bands at 100 k-points): 25 s on 4 vCPUs (AMD EPYC).", "r²SCAN single point with band energies, 4 runs (6 atoms, 288 k-points): from 11 s (bands at 245 k-points) to 20 s (bands at 320 k-points) on 16 vCPUs (AMD EPYC), summing to 61 s.", "BoltzTraP2, band interpolation and Boltzmann transport, 3 runs (6 atoms, 7 bands): from 6 s (100 irreducible k-points) to 8 s (590 irreducible k-points) on 4 vCPUs (AMD EPYC), summing to 22 s.", "Together these used 19 vCPU-minutes."]}}